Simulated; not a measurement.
{"series": "Adsorption of SiMe3(NC4H8) on Si(100)", "what_changes": "how the surface is ended", "about": "These values are gathered from the members' own records, and the series may have further members that aren't given here. A pair of members is compared in the methods that have both. The methods disagree on it if two put it in opposite orders, each by more than any stated margin, and it's otherwise too close to tell if one is within that margin. Signs are counted likewise. A percentage is null where the mean size is within the margin. Agreement between methods doesn't show that they're right.", "quantities": [{"quantity": "adsorption energy, in eV", "methods_and_checks": ["Plane-wave PAW DFT, with one adsorbate in a periodic slab's cell. A learned potential proposed the poses, r²SCAN+rVV10 relaxed the best, and the other functionals took its lowest structure, which they relaxed again on metals and left as it was elsewhere, so another form may be lower in them. Each value is for the lowest structure found in which the adsorbate stays whole, counted from the clean slab and the free adsorbate, and is negative for binding. A member that reacted in every start, or in effect in its lowest structure, is missing. Reactions weren't searched for and no barrier was calculated, so a member with no remark on a lower product may be only metastable too. Members can also differ in their cell, as each one's coverage shows, and unlike surfaces in their slab's thickness and in how fully they're ended."], "members": [{"member": "Si(100)-(2×1), with one Cl on each dimer atom", "note": "0.8 per nm²; no bond to the surface; its class is unchecked against measurements", "r²SCAN+rVV10": -0.53, "rev-vdW-DF2": -0.51, "RPBE-D3": -0.51, "HSE06-D3": -0.57, "ωB97M-V": -0.58}, {"member": "Si(100)-(2×1), with one H on each dimer atom", "note": "0.8 per nm²; no bond to the surface; its class is unchecked against measurements", "r²SCAN+rVV10": -0.5, "rev-vdW-DF2": -0.52, "RPBE-D3": -0.51, "HSE06-D3": -0.64, "ωB97M-V": -0.6}, {"member": "Si(100)-(2×1), with one OH and one H on each dimer, and every OH on the same side of the row", "note": "0.8 per nm²; hydrogen-bonded; counted from a metastable form of the clean slab; its class is unchecked against measurements", "r²SCAN+rVV10": -0.89, "rev-vdW-DF2": -0.88, "RPBE-D3": -0.82, "HSE06-D3": -0.93, "ωB97M-V": -0.89}], "agreement": {"margin": 0.05, "all methods": {"on_each_member's_sign": {"agree": 3, "disagree": 0}, "on_each_pair's_order": {"agree": 2, "disagree": 0, "too_close_to_tell": 1}}, "rev-vdW-DF2 against r²SCAN+rVV10": {"on_each_member's_sign": {"agree": 3, "disagree": 0}, "on_each_pair's_order": {"agree": 2, "disagree": 0, "too_close_to_tell": 1}, "mean_difference": 0.00333, "mean_absolute_difference_as_percent_of_the_mean_size": 2.6, "mean_absolute_difference_in_changes_between_members_as_percent_of_their_mean_size": 10.3}, "RPBE-D3 against r²SCAN+rVV10": {"on_each_member's_sign": {"agree": 3, "disagree": 0}, "on_each_pair's_order": {"agree": 2, "disagree": 0, "too_close_to_tell": 1}, "mean_difference": 0.0267, "mean_absolute_difference_as_percent_of_the_mean_size": 5.2, "mean_absolute_difference_in_changes_between_members_as_percent_of_their_mean_size": 20.5}, "HSE06-D3 against r²SCAN+rVV10": {"on_each_member's_sign": {"agree": 3, "disagree": 0}, "on_each_pair's_order": {"agree": 2, "disagree": 0, "too_close_to_tell": 1}, "mean_difference": -0.0733, "mean_absolute_difference_as_percent_of_the_mean_size": 11.5, "mean_absolute_difference_in_changes_between_members_as_percent_of_their_mean_size": 25.6}, "ωB97M-V against r²SCAN+rVV10": {"on_each_member's_sign": {"agree": 3, "disagree": 0}, "on_each_pair's_order": {"agree": 2, "disagree": 0, "too_close_to_tell": 1}, "mean_difference": -0.05, "mean_absolute_difference_as_percent_of_the_mean_size": 7.8, "mean_absolute_difference_in_changes_between_members_as_percent_of_their_mean_size": 25.6}}}]}